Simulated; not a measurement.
{"series": "Ordered monolayers: R–SO₃H → RSO₃* + H*; bare α-Al₂O₃(0001); 5.11 molecules per nm²", "what_changes": "the tail", "about": "These values are gathered from the members' own records, and the series may have further members that aren't given here. A pair of members is compared in the methods that have both. The methods disagree on it if two put it in opposite orders, each by more than any stated margin, and it's otherwise too close to tell if one is within that margin. Signs are counted likewise. A percentage is null where the mean size is within the margin. Agreement between methods doesn't show that they're right.", "quantities": [{"quantity": "the energy of the equation, per molecule, in eV", "methods_and_checks": ["Plane-wave PAW DFT in VASP 6.6.1, at 0 K with no vibrations. rev-vdW-DF2 relaxed the structures, and r²SCAN+rVV10, optB88-vdW and BEEF-vdW are single points on those. These calculations missed our marks against measured monolayers, as their changes of work function are off by 69 to 87%, mostly too negative, and their energies are unchecked. A second, harder search of 55 random layers found a packing over 0.1 eV lower for 3 of them, by up to 0.3 eV (16%). It moved their changes of work function, which depend strongly on the packing, by about 0.14 eV (12%) on average, and by up to 1.6 eV."], "members": [{"member": "R = butyl", "rev-vdW-DF2": -2.64, "r²SCAN+rVV10": -2.88, "optB88-vdW": -2.97, "BEEF-vdW": -2.14}, {"member": "R = phenyl", "note": "One of the face's Al has moved by 0.8 Å under the layer, and the values include that change of the face.", "rev-vdW-DF2": -2.69, "r²SCAN+rVV10": -2.94, "optB88-vdW": -3.01, "BEEF-vdW": -2.06}, {"member": "R = octyl", "rev-vdW-DF2": -2.96, "r²SCAN+rVV10": -3.19, "optB88-vdW": -3.43, "BEEF-vdW": -2.34}, {"member": "R = dodecyl", "rev-vdW-DF2": -3.26, "r²SCAN+rVV10": -3.52, "optB88-vdW": -3.88, "BEEF-vdW": -2.49}, {"member": "R = octadecyl", "rev-vdW-DF2": -3.73, "r²SCAN+rVV10": -3.91, "optB88-vdW": -4.55, "BEEF-vdW": -2.99}], "agreement": {"margin": 0.1, "all methods": {"on_each_member's_sign": {"agree": 5, "disagree": 0}, "on_each_pair's_order": {"agree": 9, "disagree": 0, "too_close_to_tell": 1}}, "r²SCAN+rVV10 against rev-vdW-DF2": {"on_each_member's_sign": {"agree": 5, "disagree": 0}, "on_each_pair's_order": {"agree": 9, "disagree": 0, "too_close_to_tell": 1}, "mean_difference": -0.232, "mean_absolute_difference_as_percent_of_the_mean_size": 7.6, "mean_absolute_difference_in_changes_between_members_as_percent_of_their_mean_size": 6.5}, "optB88-vdW against rev-vdW-DF2": {"on_each_member's_sign": {"agree": 5, "disagree": 0}, "on_each_pair's_order": {"agree": 9, "disagree": 0, "too_close_to_tell": 1}, "mean_difference": -0.512, "mean_absolute_difference_as_percent_of_the_mean_size": 16.8, "mean_absolute_difference_in_changes_between_members_as_percent_of_their_mean_size": 46.9}, "BEEF-vdW against rev-vdW-DF2": {"on_each_member's_sign": {"agree": 5, "disagree": 0}, "on_each_pair's_order": {"agree": 9, "disagree": 0, "too_close_to_tell": 1}, "mean_difference": 0.652, "mean_absolute_difference_as_percent_of_the_mean_size": 21.3, "mean_absolute_difference_in_changes_between_members_as_percent_of_their_mean_size": 24.0}}}, {"quantity": "the change of work function, in eV", "methods_and_checks": ["Plane-wave PAW DFT in VASP 6.6.1, at 0 K with no vibrations. rev-vdW-DF2 relaxed the structures, and r²SCAN+rVV10, optB88-vdW and BEEF-vdW are single points on those. These calculations missed our marks against measured monolayers, as their changes of work function are off by 69 to 87%, mostly too negative, and their energies are unchecked. A second, harder search of 55 random layers found a packing over 0.1 eV lower for 3 of them, by up to 0.3 eV (16%). It moved their changes of work function, which depend strongly on the packing, by about 0.14 eV (12%) on average, and by up to 1.6 eV."], "members": [{"member": "R = butyl", "rev-vdW-DF2": -2.04, "r²SCAN+rVV10": -1.99, "optB88-vdW": -2.05, "BEEF-vdW": -1.96}, {"member": "R = phenyl", "note": "One of the face's Al has moved by 0.8 Å under the layer, and the values include that change of the face.", "rev-vdW-DF2": -2.91, "r²SCAN+rVV10": -2.9, "optB88-vdW": -2.93, "BEEF-vdW": -2.84}, {"member": "R = octyl", "rev-vdW-DF2": -2.09, "r²SCAN+rVV10": -2.05, "optB88-vdW": -2.1, "BEEF-vdW": -2.01}, {"member": "R = dodecyl", "rev-vdW-DF2": -2.04, "r²SCAN+rVV10": -2.0, "optB88-vdW": -2.05, "BEEF-vdW": -1.96}, {"member": "R = octadecyl", "rev-vdW-DF2": -2.03, "r²SCAN+rVV10": -1.98, "optB88-vdW": -2.04, "BEEF-vdW": -1.94}], "agreement": {"margin": 0.3, "all methods": {"on_each_member's_sign": {"agree": 5, "disagree": 0}, "on_each_pair's_order": {"agree": 4, "disagree": 0, "too_close_to_tell": 6}}, "r²SCAN+rVV10 against rev-vdW-DF2": {"on_each_member's_sign": {"agree": 5, "disagree": 0}, "on_each_pair's_order": {"agree": 4, "disagree": 0, "too_close_to_tell": 6}, "mean_difference": 0.038, "mean_absolute_difference_as_percent_of_the_mean_size": 1.7, "mean_absolute_difference_in_changes_between_members_as_percent_of_their_mean_size": 5.0}, "optB88-vdW against rev-vdW-DF2": {"on_each_member's_sign": {"agree": 5, "disagree": 0}, "on_each_pair's_order": {"agree": 4, "disagree": 0, "too_close_to_tell": 6}, "mean_difference": -0.012, "mean_absolute_difference_as_percent_of_the_mean_size": 0.5, "mean_absolute_difference_in_changes_between_members_as_percent_of_their_mean_size": 1.1}, "BEEF-vdW against rev-vdW-DF2": {"on_each_member's_sign": {"agree": 5, "disagree": 0}, "on_each_pair's_order": {"agree": 4, "disagree": 0, "too_close_to_tell": 6}, "mean_difference": 0.08, "mean_absolute_difference_as_percent_of_the_mean_size": 3.6, "mean_absolute_difference_in_changes_between_members_as_percent_of_their_mean_size": 2.2}}}]}